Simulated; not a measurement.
{"material": "F-43m InSb(100) on Pa-3 MgSe₂(100)", "family": "junctions of semiconductors and insulators", "design": {"substrate": "MgSe2", "film": "InSb", "fit": 1}, "method": "One abrupt interface between two stoichiometric slabs in vacuum, at 0 K, with the film strained to the substrate. Indices are on the axes of each space group's standard setting. Each crystal was relaxed beforehand in r²SCAN+rVV10 in VASP. The learned potential PET-MAD ranked its faces and endings, and with D3 chose the arrangement, and but for magnetic metals and some other magnets set the film's thinning and inner displacements and each slab's far face, which DFT holds as they are. r²SCAN+rVV10 in our DFT code (PAW, 480 eV, dipole correction) relaxed up to 6 Å on each side of the interface, and the same atoms of each slab alone, for up to three pairs of endings. The values are those of the pair with the highest work of separation less the cost of its two cuts, which is the potential's less what the bare slabs gain in DFT. Band edges are those of the unstrained bulk crystals in HSE06, plus any spin–orbit shift from r²SCAN in VASP, lined up by the atoms' potentials in each slab's middle, and followed to the interface along any field there.", "check_against_measurements": {"summary": "The valence offsets were compared with published measurements on 103 pairs, whatever face was measured, and the conduction offsets on 40, many of them derived from measured gaps. They were 0.91 and 0.93 eV off (root mean square). Half of the valence offsets were within 0.38 eV, but 19 missed by over 1 eV, and the worst by 3.9 eV. Sorted afterwards, those with a face that is said to be made neutral by a partly filled plane, or with a warning of a field, did no better than predicting no change, and those with a gap of over 6 eV were about 1.2 eV off. The work and the dipole are unchecked. About a fifth of the library was added after this comparison: most of its magnets, ordered alloys and semimetals, every crystal of over 24 atoms, and those with Pr, Nd or a noble gas.", "properties": {"valence offset": {"bar": "missed, with a mean error in a change of 0.92 eV, against a bar of 0.35 and 1.76 for predicting no change", "least_change_taken_as_resolved": "0.95 eV"}, "conduction offset": {"bar": "missed, with a mean error in a change of 0.70 eV, against a bar of 0.35 and 1.42 for predicting no change", "least_change_taken_as_resolved": "0.95 eV"}}}, "known_limit": "Our DFT code often warns that a k-mesh, which is shifted off Γ, lacks the crystal's symmetry. For 107 bulk crystals with that warning, the HSE06 gaps were within 0.1 eV of VASP's. Its effect on the slabs is untested.", "warnings": ["Nothing tests how far the two crystals would react in time, or whether this interface could be grown. Other faces, endings or oxygen contents can give very different values."], "caution": "Some of these results are doubtful; see the notes after them.", "substrate": {"formula": "MgSe2", "space_group": "Pa-3", "lattice_lengths_A": [6.441, 6.441, 6.441], "face": "(100)", "cells_in_the_ending": 1, "outer_planes_before_relaxing": "Se₂, Mg₂ at 0.7 Å, Se₂ at 1.4 Å", "on_the_relaxed_bare_face": "each element's outermost atom lies at a depth of 0.0 Å for Se and 0.9 Å for Mg", "hse06_gap_eV": 2.67, "r2scan_rvv10_gap_without_spin_orbit_coupling_eV": 2.09, "spin_orbit_coupling_included": true, "bare_ionisation_energy_eV": 5.95, "bare_electron_affinity_eV": 3.29}, "film": {"formula": "InSb", "space_group": "F-43m", "lattice_lengths_A": [6.528, 6.528, 6.528], "face": "(100)", "cells_in_the_ending": 2, "outer_planes_before_relaxing": "In, Sb₂ at 1.6 Å", "on_the_relaxed_bare_face": "each element's outermost atom lies at a depth of 0.0 Å for In and 0.1 Å for Sb", "note": "The lattice lengths are the unstrained crystal's, and the bare levels the strained film's.", "hse06_gap_eV": 0.09, "r2scan_rvv10_gap_without_spin_orbit_coupling_eV": 0.09, "spin_orbit_coupling_included": true, "bare_ionisation_energy_eV": 4.32, "bare_electron_affinity_eV": 4.23}, "fit": "2 cells of InSb(100) on 1 of MgSe₂(100), with [001] along [010], in 41.5 Å² and 64 atoms; the film is strained by −1.3% and −1.3% in the plane and +1.6% along its normal", "values": {"valence_offset_eV": 1.28, "conduction_offset_eV": -1.29, "work_of_separation_J_per_m2": 0.65, "shortest_distance_across_A": 2.8, "interface_dipole_eV": -0.35, "alignment": "straddling (type I), with the lower conduction edge in InSb and the higher valence edge in InSb"}, "standard_errors": {"work_of_separation_J_per_m2": 0.15, "valence_offset_eV": 0.22, "conduction_offset_eV": 0.22, "interface_dipole_eV": 0.27, "shortest_distance_across_A": 0.08}, "definitions": {"valence_offset_eV": "The film's valence edge less the substrate's.", "conduction_offset_eV": "The film's conduction edge less the substrate's.", "work_of_separation_J_per_m2": "The energy to part the interface into two relaxed slabs, with the film still strained.", "shortest_distance_across_A": "The shortest distance between an atom of the substrate and one of the film.", "interface_dipole_eV": "How far joining raises the film's levels against the substrate's, from where a common vacuum level puts them.", "standard_errors": "Rough allowances for tied endings, a field in a slab, charge in r²SCAN's bands or a semimetal's gap on the k-mesh. They aren't statistical, and leave out the method's own error."}, "search": ["the learned potential PET-MAD, with D3's dispersion, relaxed 32 placings of 2 pairs of endings, and has a work of separation of 0.64 J/m² for this one", "MgSe₂ ends, before relaxing and in one cell of its face, in Se₂, Mg₂ at 0.7 Å, Se₂ at 1.4 Å", "InSb(100) is made neutral by a partly filled outer plane, and ends, before relaxing and in 2 cells of its face, in In, Sb₂ at 1.6 Å"], "other_endings": ["in the same DFT with InSb ending in Sb, In₂ at 1.6 Å, which ranks 0.01 J/m² behind: valence offset +0.84 eV, conduction offset −1.73 eV, dipole −0.90 eV and work of separation 0.94 J/m², with a bare ionisation energy of 4.21 eV for InSb and In–Se nearest across (its joined cell's furthest atom, of Sb, moved 2.47 Å; less sure, for states deep in a bare slab's gap, a rearranged joined cell, a rearranged bare slab and the start of a reaction or of mixing)", "another pair of endings ties with the first, in this ranking or in the potential's alone, so its values could have come first"], "bonding": "shortest distance across 2.80 Å (In–Se, the film's atom first); contacts within 1.17 times their covalent radii and 0.7 Å of both atoms' shortest: In–Se 4.8 per nm² at 2.80–2.99 Å, Sb–Mg 4.8 per nm² at 3.12–3.27 Å", "structure": {"cell_A": [[6.441, 0.0, 0.0], [0.0, 6.441, 0.0], [0.0, 0.0, 53.76]], "symbols": "Se Se Mg Mg Se Se Se Se Mg Mg Se Se Se Se Mg Mg Se Se Se Se Mg Mg Se Se Se Se Mg Mg Se Se Se Se Mg Mg Se Se In Sb Sb In In Sb Sb In In Sb Sb In In Sb Sb In In Sb Sb In In Sb Sb In In Sb Sb In", "substrate_atoms": 36, "positions_from_the_learned_potential_A": [[3.93, 4.03, 6.94], [5.73, 0.81, 6.95], [6.32, 3.25, 7.87], [3.34, 0.03, 7.87], [2.53, 2.61, 8.26], [0.69, 5.83, 8.27], [3.93, 5.73, 10.3], [5.73, 2.51, 10.3], [0.03, 6.42, 10.89], [3.18, 3.2, 10.89], [2.53, 0.69, 11.62], [0.69, 3.91, 11.62], [3.91, 3.91, 13.46], [5.76, 0.69, 13.46], [0.0, 3.22, 14.15], [3.22, 0.0, 14.15], [2.53, 2.53, 14.84], [0.69, 5.76, 14.84], [3.91, 5.76, 16.69], [5.76, 2.53, 16.69], [0.0, 0.0, 17.37], [3.22, 3.22, 17.37], [2.53, 0.69, 18.06], [0.69, 3.91, 18.06], [3.91, 3.91, 19.9], [5.75, 0.7, 19.88], [6.43, 3.22, 20.57], [3.23, 0.0, 20.57], [2.54, 2.53, 21.27], [0.69, 5.76, 21.25], [3.96, 5.77, 23.13], [5.72, 2.57, 23.12], [0.02, 0.05, 23.74], [3.22, 3.27, 23.79], [2.55, 0.69, 24.46], [0.72, 3.94, 24.42], [4.86, 5.48, 46.82], [0.32, 0.94, 46.81], [2.96, 3.58, 46.82], [4.85, 2.25, 45.1], [1.63, 5.47, 45.1], [0.01, 3.87, 43.41], [3.26, 0.63, 43.41], [4.86, 5.47, 41.77], [1.63, 2.25, 41.77], [0.02, 0.64, 40.11], [3.24, 3.86, 40.11], [4.86, 2.25, 38.46], [1.63, 5.47, 38.46], [0.02, 3.86, 36.8], [3.24, 0.64, 36.8], [4.86, 5.47, 35.14], [1.63, 2.25, 35.14], [0.02, 0.64, 33.48], [3.24, 3.86, 33.48], [4.86, 2.25, 31.82], [1.63, 5.47, 31.82], [0.06, 3.86, 30.2], [3.22, 0.63, 30.18], [4.9, 5.49, 28.55], [1.65, 2.28, 28.46], [6.11, 0.97, 26.84], [3.59, 3.61, 26.85], [1.73, 5.62, 26.69]], "relaxed_positions_A": [[3.93, 4.03, 6.94], [5.73, 0.81, 6.95], [6.32, 3.25, 7.87], [3.34, 0.03, 7.87], [2.53, 2.61, 8.26], [0.69, 5.83, 8.27], [3.93, 5.73, 10.3], [5.73, 2.51, 10.3], [0.03, 6.42, 10.89], [3.18, 3.2, 10.89], [2.53, 0.69, 11.62], [0.69, 3.91, 11.62], [3.91, 3.91, 13.46], [5.76, 0.69, 13.46], [0.0, 3.22, 14.15], [3.22, 0.0, 14.15], [2.53, 2.53, 14.84], [0.69, 5.76, 14.84], [3.91, 5.76, 16.69], [5.76, 2.53, 16.69], [0.0, 0.0, 17.37], [3.22, 3.22, 17.37], [2.53, 0.69, 18.06], [0.69, 3.91, 18.06], [3.91, 3.91, 19.9], [5.76, 0.69, 19.89], [6.44, 3.22, 20.59], [3.23, -0.0, 20.58], [2.54, 2.53, 21.27], [0.69, 5.76, 21.26], [3.96, 5.76, 23.14], [5.72, 2.55, 23.12], [0.03, 0.03, 23.75], [3.22, 3.27, 23.79], [2.57, 0.7, 24.47], [0.71, 3.9, 24.47], [4.85, 5.49, 46.87], [0.31, 0.95, 46.87], [2.95, 3.59, 46.87], [4.84, 2.26, 45.16], [1.62, 5.48, 45.16], [0.0, 3.88, 43.47], [3.25, 0.64, 43.47], [4.84, 5.48, 41.83], [1.62, 2.26, 41.83], [0.01, 0.65, 40.17], [3.23, 3.87, 40.17], [4.84, 2.26, 38.51], [1.62, 5.48, 38.51], [0.01, 3.87, 36.85], [3.23, 0.65, 36.85], [4.84, 5.48, 35.19], [1.62, 2.26, 35.19], [0.01, 0.65, 33.54], [3.23, 3.87, 33.54], [4.84, 2.26, 31.88], [1.62, 5.48, 31.88], [0.05, 3.86, 30.23], [3.2, 0.65, 30.22], [4.9, 5.51, 28.61], [1.64, 2.29, 28.5], [6.09, 0.97, 26.86], [3.58, 3.64, 26.86], [1.73, 5.65, 26.68]], "largest_force_eV_per_A": 0.024}, "notes_on_the_results": {"warnings": ["InSb's bare levels, and so the dipole, are those of its partly filled plane, and may be far from a real surface's. So may the line-up, where the crystals hardly bond.", "r²SCAN inverts InSb's bands, at least with spin–orbit coupling, so its shifts are those of its p and s levels at Γ, which were told apart once beforehand. Its edges are less sure for that.", "The joined cell has rearranged, moving an atom of In in InSb by 1.4 Å, and another search could end elsewhere.", "Alone, the slab of InSb has rearranged, moving an atom of In by 1.4 Å, much as in the joined cell. Its bare levels are that slab's, and the work is measured against it."]}, "run_times": ["structure search with the learned potential PET-MAD and D3 (64 atoms): 157 s on 16 vCPUs (AMD EPYC).", "r²SCAN+rVV10 potentials and edges of a bulk crystal in our DFT code, 2 runs (2 to 12 atoms): 5 to 12 s each on 16 vCPUs (AMD EPYC, Intel Xeon).", "HSE06 band edges of a bulk crystal in our DFT code, 2 runs (2 to 12 atoms): 6 to 14 s each on 16 vCPUs (AMD EPYC).", "r²SCAN+rVV10 relaxation of a slab in our DFT code, 5 runs (28 to 64 atoms): 35 to 178 s each on 16 vCPUs (AMD EPYC, Intel Xeon).", "r²SCAN+rVV10 single point of a slab in our DFT code, 5 runs (28 to 64 atoms): 16 to 104 s each on 16 vCPUs (AMD EPYC, Intel Xeon)."]}